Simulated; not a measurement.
{"subject": "Diffusion of the Cu vacancy along the coincidence interface of Al-terminated θ-CuAl2(001) with O-terminated α-quartz SiO2(0001)", "series": ["Vacancies, alone or with a guest, diffusing along the coincidence interface of Al-terminated θ-CuAl2(001) with O-terminated α-quartz SiO2(0001), in which the moving element changes", "Diffusion of the Cu vacancy along interfaces of CuAl2 (θ phase), in which the liner or cap changes"], "method": "Plane-wave PAW r²SCAN, at a cutoff of 540 eV, with no spin–orbit coupling, zero-point energy, tunnelling or entropy. The periodic cell has 175 sites and one defect, 8.5 Å from its images. Its size is fixed, as are the atoms at its second interface, 12.2 Å away through the CuAl2 and 10.4 Å on the other side. The perfect crystal's cell has 96 sites, and meshes that are about as dense. A learned potential proposed the defect's forms and the hops between them, some of several atoms at once, from 4.5 Å into the CuAl2, where heights are negative, to 1.0 Å beyond the interface. An optimiser of ours then relaxed on r²SCAN's forces the forms that might be lowest, and the forms and saddles of the lowest routes, aiming at 0.03 eV/Å, on 4 k-points and with a Gaussian smearing of 0.25 eV. Those runs had no spin. Hops in which atoms pass from site to site in a ring round the cell, or that take an antisite about half its width from the rest of the defect, were left out. Each relaxed hop was traced from end to end, in steps that move no atom by more than about 1 Å, so a short one may have no points but its ends and its top. No frequencies were calculated. Each energy is a single point on 22 k-points, with a search for lower electronic states, extrapolated from a smearing of 0.15 eV. There the program solves a few k-points and interpolates to the rest, and the search's trials take a coarser mesh. The other methods are such single points on r²SCAN's deciding structures, on 22 k-points, scaled to their own volume of CuAl2: PBEsol (510 eV, lengths × 1.0011) and RPBE (510 eV, lengths × 1.0199). Lengths, charges and moments are r²SCAN's. A route is a chain of hops that carries the defect on without end, at least partly along the named direction, and its migration barrier is its highest point over that defect's lowest form. Either element could hop into the vacancy, making antisites near it (up to three in the search's starts), so the defect is any such group that lacks one Cu atom, and it travels whole. Routes that need a second vacancy are left out. The clean interface has the crystal's composition, and a strongly bound defect may mean that a real one doesn't. Each migration barrier counts from the lowest state in its own cell, so where the interface binds the mover it can have a higher one than the crystal and still carry more.", "known_errors": "In random cases without a gap, a second search, twice as hard and on another potential, changed the easiest direction's value by 0.03 eV on average (2% of the mean value), and by over 0.1 eV in 4 of 32, and the other direction's by 0.02 eV on average (1% of the mean value), and by over 0.1 eV in 3 of 32. In tests, mostly of metals' grain boundaries, a new search in a cell of about twice the area changed the easiest direction's value by 0.15 eV on average (8% of the mean value), and by over 0.1 eV in 7 of 12, and the other direction's by 0.13 eV on average (6% of the mean value), and by over 0.1 eV in 3 of 11. One ordered boundary or interface at 0 K isn't a real one, which is more disordered and has many routes. ", "lab_check": "This sort missed its lab check, of activation energies along wires' interfaces. Differences between liners or caps were off by 0.39 eV, or 128% of their measured size. Real liners and caps are often amorphous, and ours are crystals.", "clean_interface": {"method": "r²SCAN", "surface_cells_of_wire_and_partner": [3, 5], "angle_between_their_shortest_lattice_vectors_deg": 15.0, "wire_strain_percent": 0, "partner_principal_strains_percent": [3.5, -0.4], "wire_thickness_A": 12.2, "partner_thickness_A": 10.4, "wire_atoms_in_a_full_layer": 18, "wire_atoms_added_at_the_interface": 0, "wires_outer_layers": [{"atoms": 18, "spacing_from_the_partners_first_layer_A": 1.9}], "pairs_across_the_interface": {"Al-O": {"shortest_A": 1.76, "within_2.24_A": {"pairs_per_nm2": 16.7, "mean_A": 1.89}}, "Al-Si": {"shortest_A": 2.87}, "Cu-O": {"shortest_A": 3.07}, "Cu-Si": {"shortest_A": 4.09}}, "work_of_parting_one_layer_within_the_wire_J_m2": 2.42, "partner": "Every layer of it has distorted, by 0.38 to 1.07 Å.", "found_by": "learned potentials' searches over translations and the number of the wire's formula units, with the lowest forms relaxed in r²SCAN. The orientation and termination were chosen, and the interface was kept sharp."}, "in_the_perfect_crystal": [{"defect": "the Cu vacancy", "searched": {"PET-MAD": {"starts": 156, "forms": 106, "paths": 34}, "r²SCAN": {"forms": 8, "paths": 1}}, "forms": [{"form": "A", "emptiest_Cu_site_before_it_was_emptied": {"neighbours_A": {"Cu": [2.4, 2.4], "Al": [2.56, 2.56, 2.56, 2.56, 2.56, 2.56, 2.56, 2.56]}, "next_atom_beyond_those_A": 4.24, "Voronoi_volume_A3": 12.1}, "nearest_atom_to_that_site_now_A": 2.33, "over_the_lowest_form_eV": {"r²SCAN": 0.0}}, {"form": "B", "antisites": ["Al on Cu, 2.6 Å from the empty site"], "element_of_the_empty_site": "Al", "emptiest_Al_site_before_it_was_emptied": {"neighbours_A": {"Cu": [2.56, 2.56, 2.56, 2.56], "Al": [2.7, 2.85, 2.85, 3.07, 3.07, 3.07, 3.07, 3.19, 3.19, 3.19, 3.19]}, "next_atom_beyond_those_A": 4.24, "Voronoi_volume_A3": 15.6}, "nearest_atom_to_that_site_now_A": 2.33, "over_the_lowest_form_eV": {"r²SCAN": 0.74}}, {"form": "C", "antisites": ["Al on Cu, 4.2 Å from the empty site"], "element_of_the_empty_site": "Al", "emptiest_Al_site_before_it_was_emptied": {"neighbours_A": {"Cu": [2.56, 2.56, 2.56, 2.56], "Al": [2.7, 2.85, 2.85, 3.07, 3.07, 3.07, 3.07, 3.19, 3.19, 3.19, 3.19]}, "next_atom_beyond_those_A": 4.24, "Voronoi_volume_A3": 15.6}, "nearest_atom_to_that_site_now_A": 2.5, "over_the_lowest_form_eV": {"r²SCAN": 1.03}}, {"form": "D", "antisites": ["Al on Cu, 2.6 Å from the empty site", "Al on Cu, 2.6 Å from the empty site", "Cu on Al, 2.9 Å from the empty site"], "element_of_the_empty_site": "Al", "emptiest_Al_site_before_it_was_emptied": {"neighbours_A": {"Cu": [2.56, 2.56, 2.56, 2.56], "Al": [2.7, 2.85, 2.85, 3.07, 3.07, 3.07, 3.07, 3.19, 3.19, 3.19, 3.19]}, "next_atom_beyond_those_A": 4.24, "Voronoi_volume_A3": 15.6}, "nearest_atom_to_that_site_now_A": 2.0, "over_the_lowest_form_eV": {"r²SCAN": 1.03}}, {"form": "E", "antisites": ["Al on Cu, 4.2 Å from the empty site", "Cu on Al, 2.6 Å from the empty site"], "element_of_the_empty_site": "Cu", "emptiest_Cu_site_before_it_was_emptied": {"neighbours_A": {"Cu": [2.4, 2.4], "Al": [2.56, 2.56, 2.56, 2.56, 2.56, 2.56, 2.56, 2.56]}, "next_atom_beyond_those_A": 4.24, "Voronoi_volume_A3": 12.1}, "nearest_atom_to_that_site_now_A": 2.33, "over_the_lowest_form_eV": {"r²SCAN": 1.11}}, {"form": "F", "antisites": ["Al on Cu, 4.2 Å from the empty site", "Cu on Al, 4.2 Å from the empty site"], "element_of_the_empty_site": "Cu", "emptiest_Cu_site_before_it_was_emptied": {"neighbours_A": {"Cu": [2.4, 2.4], "Al": [2.56, 2.56, 2.56, 2.56, 2.56, 2.56, 2.56, 2.56]}, "next_atom_beyond_those_A": 4.24, "Voronoi_volume_A3": 12.1}, "nearest_atom_to_that_site_now_A": 2.33, "over_the_lowest_form_eV": {"r²SCAN": 1.13}}], "main_hops": [{"hop": 1, "between_forms": ["A", "A"], "atoms_that_move_A": [["Cu", 2.26]], "Cu_at_the_top": {"neighbours_A": {"Al": [2.42, 2.42, 2.42, 2.42]}, "next_atom_beyond_those_A": 3.14, "Voronoi_volume_A3": 15.7, "Bader_charge_e": -1.63}, "top_over_its_two_ends_eV": {"r²SCAN": [0.84, 0.84]}, "top_over_the_lowest_form_eV": {"r²SCAN": 0.84}}], "lowest_route_in_any_direction": {"hops_in_a_repeat": 2, "repeat_A": 4.8, "highest_hop": 1, "migration_barrier_eV": {"r²SCAN": 0.84, "PBEsol": 0.78, "RPBE": 0.66}}}], "at_the_interface": [{"defect": "the Cu vacancy", "searched": {"PET-MAD": {"starts": 789, "forms": 341, "paths": 436}, "r²SCAN": {"forms": 35, "paths": 12, "further_tops_looked_at": 30}}, "forms": [{"form": "A", "antisites": ["Al on Cu, 4.3 Å from the empty site"], "atoms_between_sites": ["Al", "Al", "O"], "element_of_the_empty_site": "Al", "emptiest_Al_site_before_it_was_emptied": {"height_A": -1.21, "neighbours_A": {"O": [1.86]}, "next_atom_beyond_those_A": 2.31, "Voronoi_volume_A3": 14.5}, "nearest_atom_to_that_site_now_A": 1.97, "host_atoms_well_off_their_sites": 2, "over_the_lowest_form_eV": {"r²SCAN": 0.0}}, {"form": "B", "antisites": ["Al on Cu, 4.8 Å from the empty site"], "atoms_between_sites": ["Al", "O"], "element_of_the_empty_site": "Al", "emptiest_Al_site_before_it_was_emptied": {"height_A": -1.21, "neighbours_A": {"O": [1.86]}, "next_atom_beyond_those_A": 2.31, "Voronoi_volume_A3": 14.5}, "nearest_atom_to_that_site_now_A": 1.96, "host_atoms_well_off_their_sites": 2, "over_the_lowest_form_eV": {"r²SCAN": 0.02}}, {"form": "C", "antisites": ["Al on Cu, 4.8 Å from the empty site"], "atoms_between_sites": ["Al"], "element_of_the_empty_site": "Al", "emptiest_Al_site_before_it_was_emptied": {"height_A": -1.21, "neighbours_A": {"O": [1.86]}, "next_atom_beyond_those_A": 2.31, "Voronoi_volume_A3": 14.5}, "nearest_atom_to_that_site_now_A": 1.89, "host_atoms_well_off_their_sites": 1, "over_the_lowest_form_eV": {"r²SCAN": 0.3}}, {"form": "D", "emptiest_Cu_site_before_it_was_emptied": {"height_A": -2.43, "neighbours_A": {"Cu": [2.3], "Al": [2.31, 2.35, 2.44, 2.47, 2.49, 2.5, 2.52, 2.72]}, "next_atom_beyond_those_A": 3.07, "Voronoi_volume_A3": 11.6}, "nearest_atom_to_that_site_now_A": 1.75, "over_the_lowest_form_eV": {"r²SCAN": 0.33}}, {"form": "E", "antisites": ["Al on Cu, 4.8 Å from the empty site"], "element_of_the_empty_site": "Al", "emptiest_Al_site_before_it_was_emptied": {"height_A": -1.21, "neighbours_A": {"O": [1.86]}, "next_atom_beyond_those_A": 2.31, "Voronoi_volume_A3": 14.5}, "nearest_atom_to_that_site_now_A": 2.02, "over_the_lowest_form_eV": {"r²SCAN": 0.36}}, {"form": "F", "antisites": ["Al on Cu, 4.2 Å from the empty site"], "atoms_between_sites": ["Al", "Al", "Cu"], "element_of_the_empty_site": "Cu", "emptiest_Cu_site_before_it_was_emptied": {"height_A": -2.43, "neighbours_A": {"Cu": [2.3], "Al": [2.31, 2.35, 2.44, 2.47, 2.49, 2.5, 2.52, 2.72]}, "next_atom_beyond_those_A": 3.07, "Voronoi_volume_A3": 11.6}, "nearest_atom_to_that_site_now_A": 1.85, "over_the_lowest_form_eV": {"r²SCAN": 0.54}}, {"form": "G", "antisites": ["Al on Cu, 2.5 Å from the empty site"], "element_of_the_empty_site": "Al", "emptiest_Al_site_before_it_was_emptied": {"height_A": -0.89, "neighbours_A": {"O": [2.0]}, "next_atom_beyond_those_A": 2.52, "Voronoi_volume_A3": 17.3}, "nearest_atom_to_that_site_now_A": 2.26, "over_the_lowest_form_eV": {"r²SCAN": 0.6}}, {"form": "H", "antisites": ["Al on Cu, 2.4 Å from the empty site"], "element_of_the_empty_site": "Al", "emptiest_Al_site_before_it_was_emptied": {"height_A": -1.01, "neighbours_A": {"O": [1.89]}, "next_atom_beyond_those_A": 2.35, "Voronoi_volume_A3": 17.2}, "nearest_atom_to_that_site_now_A": 2.1, "over_the_lowest_form_eV": {"r²SCAN": 0.68}}, {"form": "I", "emptiest_Cu_site_before_it_was_emptied": {"height_A": -2.09, "neighbours_A": {"Al": [2.42, 2.45, 2.54, 2.55, 2.6, 2.71, 2.76], "Cu": [2.49]}, "next_atom_beyond_those_A": 3.28, "Voronoi_volume_A3": 15.2}, "nearest_atom_to_that_site_now_A": 2.28, "over_the_lowest_form_eV": {"r²SCAN": 0.69}}, {"form": "J", "emptiest_Cu_site_before_it_was_emptied": {"height_A": -2.31, "neighbours_A": {"Cu": [2.37], "Al": [2.38, 2.38, 2.46, 2.47, 2.48, 2.53, 2.54]}, "next_atom_beyond_those_A": 3.19, "Voronoi_volume_A3": 12.9}, "nearest_atom_to_that_site_now_A": 1.92, "over_the_lowest_form_eV": {"r²SCAN": 1.15}}, {"form": "K", "emptiest_Cu_site_before_it_was_emptied": {"height_A": -2.09, "neighbours_A": {"Al": [2.42, 2.45, 2.54, 2.55, 2.6, 2.71, 2.76], "Cu": [2.49]}, "next_atom_beyond_those_A": 3.28, "Voronoi_volume_A3": 15.2}, "nearest_atom_to_that_site_now_A": 1.86, "host_atoms_well_off_their_sites": 2, "over_the_lowest_form_eV": {"r²SCAN": 1.31}}, {"form": "L", "antisites": ["Al on Cu, 2.4 Å from the empty site"], "atoms_between_sites": ["Al", "Cu", "O"], "element_of_the_empty_site": "Al", "emptiest_Al_site_before_it_was_emptied": {"height_A": -0.75, "neighbours_A": {"O": [1.85, 1.95]}, "next_atom_beyond_those_A": 2.38, "Voronoi_volume_A3": 14.7}, "nearest_atom_to_that_site_now_A": 1.86, "host_atoms_well_off_their_sites": 2, "over_the_lowest_form_eV": {"r²SCAN": 1.39}}, {"form": "M", "antisites": ["Al on Cu, 2.4 Å from the empty site"], "atoms_between_sites": ["Cu"], "element_of_the_empty_site": "Al", "emptiest_Al_site_before_it_was_emptied": {"height_A": -1.01, "neighbours_A": {"O": [1.89]}, "next_atom_beyond_those_A": 2.35, "Voronoi_volume_A3": 17.2}, "nearest_atom_to_that_site_now_A": 1.9, "host_atoms_well_off_their_sites": 1, "over_the_lowest_form_eV": {"r²SCAN": 1.59}}, {"form": "N", "emptiest_Cu_site_before_it_was_emptied": {"height_A": -2.09, "neighbours_A": {"Al": [2.42, 2.45, 2.54, 2.55, 2.6, 2.71, 2.76], "Cu": [2.49]}, "next_atom_beyond_those_A": 3.28, "Voronoi_volume_A3": 15.2}, "nearest_atom_to_that_site_now_A": 1.91, "host_atoms_well_off_their_sites": 4, "over_the_lowest_form_eV": {"r²SCAN": 1.63}}], "main_hops": [{"hop": 1, "between_forms": ["N", "K"], "atoms_that_move_A": [["Cu", 1.78]], "Cu_at_the_top": {"height_A": -2.24, "neighbours_A": {"Al": [2.33, 2.33, 2.41, 2.45], "Cu": [2.54]}, "next_atom_beyond_those_A": 2.89, "Voronoi_volume_A3": 15.4}, "top_over_its_two_ends_eV": {"r²SCAN": [0.21, 0.53]}, "top_over_the_lowest_form_eV": {"r²SCAN": 1.84}}, {"hop": 2, "between_forms": ["L", "N"], "atoms_that_move_A": [["Al", 1.21], ["O", 0.93], ["Al", 0.83]], "Al_at_the_top": {"height_A": -1.46, "neighbours_A": {"O": [2.36], "Cu": [2.41], "Al": [2.57, 2.7, 2.82, 2.93]}, "next_atom_beyond_those_A": 2.99, "Voronoi_volume_A3": 16.9}, "top_over_its_two_ends_eV": {"r²SCAN": [0.45, 0.21]}, "top_over_the_lowest_form_eV": {"r²SCAN": 1.84}}, {"hop": 3, "between_forms": ["J", "M"], "atoms_that_move_A": [["Cu", 2.25], ["Al", 1.81], ["O", 0.81]], "Cu_at_the_top": {"height_A": -2.01, "neighbours_A": {"Al": [2.39, 2.39, 2.42, 2.44, 2.67, 2.75, 2.89], "Cu": [2.9]}, "next_atom_beyond_those_A": 3.02, "Voronoi_volume_A3": 15.0}, "top_over_its_two_ends_eV": {"r²SCAN": [0.7, 0.25]}, "top_over_the_lowest_form_eV": {"r²SCAN": 1.85}}, {"hop": 4, "between_forms": ["M", "H"], "atoms_that_move_A": [["Cu", 2.82]], "Cu_at_the_top": {"height_A": -2.34, "neighbours_A": {"Al": [2.29, 2.32, 2.33, 2.43, 2.67, 2.85], "Cu": [2.58]}, "next_atom_beyond_those_A": 3.19, "Voronoi_volume_A3": 14.7}, "top_over_its_two_ends_eV": {"r²SCAN": [0.45, 1.36]}, "top_over_the_lowest_form_eV": {"r²SCAN": 2.04}}], "lowest_route_along_[010]": {"hops_in_a_repeat": 8, "repeat_A": {"[010]": 6.0, "[-100]": 6.0}, "highest_hop": 4, "migration_barrier_eV": {"r²SCAN": 2.04, "PBEsol": 1.73, "RPBE": 1.63}}, "lowest_route_along_[-100]": {"hops_in_a_repeat": 8, "repeat_A": {"[010]": 6.0, "[-100]": 6.0}, "highest_hop": 4, "migration_barrier_eV": {"r²SCAN": 2.04, "PBEsol": 1.73, "RPBE": 1.63}}}], "result": {"in the perfect crystal": {"migration_barrier_eV": {"r²SCAN": 0.84, "PBEsol": 0.78, "RPBE": 0.66}}, "along [010]": {"migration_barrier_eV": {"r²SCAN": 2.04, "PBEsol": 1.73, "RPBE": 1.63}}, "along [-100]": {"migration_barrier_eV": {"r²SCAN": 2.04, "PBEsol": 1.73, "RPBE": 1.63}}, "segregation_energy_eV_negative_if_bound": {"r²SCAN": -0.99, "PBEsol": -0.68, "RPBE": -0.94}, "easiest_top_over_the_lowest_state_in_the_perfect_crystal_eV": {"r²SCAN": 1.05, "PBEsol": 1.05, "RPBE": 0.69}, "easiest_direction_less_the_perfect_crystal_eV": {"r²SCAN": 1.21, "PBEsol": 0.95, "RPBE": 0.96}, "agreement": "The methods agree on the sign. In r²SCAN, PBEsol and RPBE the migration barrier is higher along the interface. They span 0.26 eV, or 21% of the largest.", "with_the_segregation_energy_counted": {"about": "That difference plus the segregation energy is the change in the activation energy of the flux that this defect carries, while it's dilute and in equilibrium with the perfect crystal. A strongly bound one soon fills its sites, and then gains less. Another defect may carry more.", "easiest_direction_less_the_perfect_crystal_eV": {"r²SCAN": 0.22, "PBEsol": 0.27, "RPBE": 0.02}, "agreement": "In r²SCAN and PBEsol that flux has a higher activation energy along the interface. In RPBE the difference is within 0.05 eV of zero. They span 0.25 eV, or 93% of the largest."}, "log10_rates": {"about": "The common logarithm of (kT/h) exp(−E/kT), per second, with that migration barrier as E. The prefactor is assumed, and entropies and correlation are left out, so it may be off by a few powers of ten. It's for a defect that is already there.", "at_100_C": {"easiest direction": {"r²SCAN": -14.7, "PBEsol": -10.5, "RPBE": -9.1, "spread": 5.6}, "perfect crystal": {"r²SCAN": 1.5, "PBEsol": 2.4, "RPBE": 4.0, "spread": 2.5}}, "at_400_C": {"easiest direction": {"r²SCAN": -2.1, "PBEsol": 0.2, "RPBE": 0.9, "spread": 3.0}, "perfect crystal": {"r²SCAN": 6.9, "PBEsol": 7.3, "RPBE": 8.2, "spread": 1.3}}}}, "structures": {"of": "the Cu vacancy, at the interface, relaxed in r²SCAN", "cell_A": [[6.0007, 6.0007, 0.0], [-12.0015, 6.0007, 0.0], [0.117, 0.6609, 22.6178]], "interface_at_z_A": 11.31, "symbols": "Al Al Al Al Al Al Al Al Al Al Al Al Si Si Si Si Si O O O O O O O O O O Cu Cu Cu Cu Cu Cu Al Al Al Al Al Al Al Al Al Al Al Al Al Al Al Al Al Al Al Al Al Al Al Al Al Al Al Al Al Al Al Al Al Al Al Al Al Al Al Al Al Al Al Al Al Al Al Al O O O O O O O O O O Si Si Si Si Si O O O O O O O O O O Si Si Si Si Si O O O O O O O O O O Si Si Si Si Si O O O O O O O O O O Si Si Si Si Si O O O O O O O O O O Cu Cu Cu Cu Cu Cu Cu Cu Cu Cu Cu Cu Cu Cu Cu Cu Cu Cu Cu Cu Cu Cu Cu", "lowest_form_A": [[-5.55, 5.51, 0.09], [-1.92, 8.59, 21.19], [-2.03, 5.48, 22.26], [-4.16, 9.25, 1.24], [-5.25, 11.64, 22.08], [-7.88, 6.96, 1.01], [-7.92, 4.22, 0.27], [0.62, 3.66, 0.05], [-0.19, 6.17, 0.82], [4.25, 6.04, 0.82], [3.24, 3.54, 0.2], [-3.19, 2.9, 22.27], [-8.95, 5.58, 20.03], [0.97, 8.28, 19.82], [-7.19, 10.13, 20.23], [-3.84, 6.82, 20.08], [-0.74, 3.49, 20.2], [-2.27, 10.51, 21.09], [2.0, 7.92, 21.02], [-5.87, 10.19, 21.18], [-2.44, 6.66, 20.94], [0.51, 3.32, 21.2], [-0.46, 8.73, 20.32], [-8.46, 9.69, 21.11], [-5.09, 6.61, 21.02], [-2.03, 3.93, 21.16], [-10.15, 6.34, 20.8], [-5.81, 2.96, 0.87], [-3.74, 4.12, 1.24], [-5.97, 8.11, 0.37], [-9.64, 8.01, 22.04], [0.27, 1.27, 0.82], [2.13, 6.31, 22.44], [-3.05, 8.54, 3.36], [-5.23, 4.75, 3.1], [-0.23, 7.7, 3.11], [-8.09, 5.73, 3.28], [2.76, 2.84, 3.2], [-5.07, 10.5, 3.36], [-6.15, 7.69, 3.12], [3.77, 5.62, 3.34], [-3.22, 2.83, 3.26], [0.83, 4.77, 2.99], [-0.32, 1.63, 3.14], [-2.26, 5.65, 2.88], [-6.23, 5.74, 5.49], [-2.15, 7.56, 5.6], [-3.19, 4.67, 5.48], [-5.16, 8.7, 5.62], [-6.23, 11.77, 5.52], [-8.15, 7.66, 5.51], [-3.24, 10.59, 5.46], [0.91, 2.72, 5.42], [-0.19, 5.74, 5.45], [-2.1, 1.66, 5.51], [2.77, 4.61, 5.65], [-5.1, 2.78, 5.48], [-3.25, 8.74, 7.88], [-5.17, 4.55, 7.81], [-0.21, 7.55, 7.72], [-8.06, 5.74, 7.64], [-9.17, 8.68, 8.05], [-5.14, 10.68, 7.84], [-6.25, 7.83, 8.13], [3.95, 5.82, 7.99], [-3.12, 2.76, 7.85], [0.91, 4.67, 7.82], [-0.04, 1.7, 7.9], [-2.12, 5.64, 7.88], [-4.25, 6.57, 9.4], [-1.78, 7.5, 9.96], [-1.61, 5.12, 10.89], [-5.54, 8.39, 10.88], [-5.14, 11.13, 10.57], [-7.86, 6.76, 10.12], [-6.9, 4.55, 11.12], [-10.28, 7.79, 10.95], [0.86, 4.06, 10.38], [-2.32, 2.37, 10.55], [3.41, 5.51, 10.83], [0.87, 8.82, 9.94], [-1.84, 9.93, 12.42], [2.44, 5.39, 12.3], [-6.2, 7.89, 12.44], [-2.69, 3.87, 11.79], [-11.24, 6.46, 11.89], [-5.25, 3.82, 11.53], [4.29, 7.06, 11.66], [-4.4, 9.74, 11.53], [-0.05, 4.93, 11.81], [-8.65, 7.55, 11.68], [-4.08, 4.1, 12.65], [-0.56, 0.78, 12.8], [-3.35, 9.61, 12.81], [1.0, 5.42, 12.98], [-7.7, 7.83, 12.99], [-3.81, 10.7, 13.92], [0.48, 6.84, 13.56], [-8.15, 9.23, 13.68], [-4.26, 5.6, 13.18], [-0.31, 2.1, 13.66], [-4.17, 3.06, 13.87], [5.16, 5.5, 13.72], [-3.44, 8.1, 13.35], [1.0, 4.34, 14.18], [-7.98, 6.67, 14.06], [-8.84, 5.58, 14.88], [1.04, 7.89, 14.67], [-7.41, 10.28, 14.63], [-3.82, 6.79, 14.2], [0.05, 3.2, 14.8], [-7.78, 4.59, 15.57], [2.09, 7.09, 15.58], [-6.22, 9.5, 15.42], [-2.52, 6.26, 14.99], [0.8, 2.5, 16.03], [-0.12, 8.54, 15.57], [3.57, 4.87, 15.71], [-4.99, 7.14, 15.26], [-1.32, 3.9, 15.27], [-9.81, 6.26, 15.96], [-0.88, 9.64, 16.49], [2.74, 5.97, 16.54], [-5.66, 8.23, 16.25], [-1.98, 5.15, 16.04], [-10.48, 7.37, 16.92], [-1.9, 8.92, 17.54], [1.6, 5.16, 17.35], [-6.83, 7.46, 17.06], [-3.22, 4.5, 16.82], [-11.61, 6.68, 17.84], [-5.82, 4.57, 17.27], [3.76, 6.79, 17.48], [-4.53, 8.79, 17.26], [-0.9, 5.9, 16.98], [-9.31, 8.05, 17.82], [-4.36, 4.63, 17.96], [4.95, 6.8, 18.57], [-3.33, 9.22, 18.24], [0.25, 5.69, 18.1], [-7.79, 7.8, 18.34], [-3.46, 10.75, 18.72], [0.72, 7.05, 18.79], [-7.09, 9.1, 18.98], [-4.04, 6.05, 18.69], [-1.13, 2.18, 19.38], [-4.24, 3.45, 19.02], [4.68, 5.61, 19.61], [-3.42, 8.39, 19.67], [-0.38, 4.67, 19.16], [-7.85, 6.62, 19.45], [-4.22, 6.74, 1.78], [-2.01, 7.81, 1.1], [-9.88, 5.68, 1.41], [-7.16, 9.69, 1.96], [1.92, 7.02, 1.82], [-1.15, 3.61, 1.74], [-7.13, 3.7, 4.24], [-4.2, 6.66, 4.38], [-7.16, 9.67, 4.43], [-10.21, 6.7, 4.11], [-1.14, 3.74, 4.24], [1.8, 6.73, 4.3], [-4.25, 6.67, 6.86], [-1.19, 9.65, 6.63], [-10.16, 6.68, 6.59], [-7.2, 9.72, 6.89], [1.89, 6.71, 6.75], [-1.12, 3.69, 6.62], [-7.21, 3.61, 8.97], [-7.05, 9.94, 9.47], [-10.02, 6.52, 8.96], [-1.1, 3.67, 9.0], [1.97, 6.78, 9.25]], "top_of_the_easiest_route_A": [[-5.55, 5.51, 0.09], [-1.92, 8.59, 21.19], [-2.03, 5.48, 22.26], [-4.16, 9.25, 1.24], [-5.25, 11.64, 22.08], [-7.88, 6.96, 1.01], [-7.92, 4.22, 0.27], [0.62, 3.66, 0.05], [-0.19, 6.17, 0.82], [4.25, 6.04, 0.82], [3.24, 3.54, 0.2], [-3.19, 2.9, 22.27], [-8.95, 5.58, 20.03], [0.97, 8.28, 19.82], [-7.19, 10.13, 20.23], [-3.84, 6.82, 20.08], [-0.74, 3.49, 20.2], [-2.27, 10.51, 21.09], [2.0, 7.92, 21.02], [-5.87, 10.19, 21.18], [-2.44, 6.66, 20.94], [0.51, 3.32, 21.2], [-0.46, 8.73, 20.32], [-8.46, 9.69, 21.11], [-5.09, 6.61, 21.02], [-2.03, 3.93, 21.16], [-10.15, 6.34, 20.8], [-5.81, 2.96, 0.87], [-3.74, 4.12, 1.24], [-5.97, 8.11, 0.37], [-9.64, 8.01, 22.04], [0.27, 1.27, 0.82], [2.13, 6.31, 22.44], [-3.01, 8.55, 3.32], [-5.22, 4.74, 3.1], [-0.21, 7.72, 3.11], [-8.09, 5.72, 3.3], [2.76, 2.81, 3.16], [-5.05, 10.5, 3.39], [-6.16, 7.68, 3.1], [3.84, 5.67, 3.33], [-3.17, 2.84, 3.27], [0.87, 4.78, 2.98], [-0.28, 1.68, 3.15], [-2.23, 5.68, 2.89], [-6.21, 5.72, 5.49], [-2.15, 7.54, 5.54], [-3.17, 4.68, 5.48], [-5.15, 8.7, 5.6], [-6.25, 11.76, 5.54], [-8.17, 7.64, 5.48], [-3.2, 10.56, 5.5], [0.92, 2.7, 5.44], [-0.16, 5.75, 5.38], [-2.07, 1.71, 5.53], [2.8, 4.64, 5.52], [-5.07, 2.77, 5.5], [-3.1, 8.58, 7.98], [-5.1, 4.58, 7.88], [-0.48, 7.27, 7.62], [-8.02, 5.78, 7.61], [-9.1, 8.45, 8.05], [-5.09, 10.49, 7.88], [-6.22, 7.74, 8.07], [3.89, 5.78, 7.95], [-2.98, 2.77, 7.88], [1.23, 4.42, 7.64], [-0.13, 1.68, 7.95], [-2.61, 5.53, 8.03], [-6.03, 5.19, 10.36], [-2.21, 7.83, 10.5], [-1.83, 5.35, 11.03], [-5.66, 8.18, 10.86], [-5.62, 11.1, 10.61], [-8.02, 7.11, 10.14], [-8.6, 4.52, 9.96], [-10.52, 7.74, 10.97], [0.65, 4.09, 10.72], [-2.53, 2.48, 10.52], [3.33, 5.56, 10.73], [1.53, 6.85, 9.23], [-2.58, 9.47, 11.5], [1.96, 5.13, 11.86], [-6.37, 7.62, 12.4], [-2.96, 3.93, 11.6], [-11.55, 6.49, 11.87], [-5.61, 4.27, 11.8], [3.95, 7.09, 11.78], [-5.05, 9.74, 11.76], [-0.46, 4.85, 12.15], [-8.89, 7.56, 11.8], [-4.26, 4.22, 12.63], [-0.8, 0.88, 12.85], [-3.7, 9.6, 12.69], [0.81, 5.38, 13.01], [-7.82, 7.86, 13.01], [-3.59, 10.88, 13.63], [0.54, 6.86, 13.54], [-8.09, 9.37, 13.54], [-4.0, 5.68, 13.26], [-0.48, 2.24, 13.64], [-4.2, 3.11, 13.81], [5.03, 5.66, 13.88], [-3.56, 8.26, 13.54], [1.07, 4.32, 14.21], [-8.08, 6.9, 14.28], [-8.82, 5.61, 14.86], [1.1, 7.93, 14.65], [-7.42, 10.32, 14.66], [-3.79, 6.86, 14.32], [0.04, 3.23, 14.82], [-7.75, 4.57, 15.45], [2.16, 7.09, 15.52], [-6.21, 9.49, 15.36], [-2.46, 6.45, 15.13], [0.8, 2.38, 15.94], [-0.08, 8.54, 15.58], [3.55, 4.78, 15.79], [-5.02, 7.09, 15.33], [-1.24, 4.04, 15.35], [-9.9, 6.07, 15.96], [-0.88, 9.65, 16.44], [2.72, 5.95, 16.53], [-5.68, 8.23, 16.26], [-1.98, 5.26, 16.11], [-10.52, 7.26, 16.88], [-1.93, 8.96, 17.47], [1.52, 5.16, 17.28], [-6.87, 7.48, 17.06], [-3.25, 4.54, 16.8], [-11.67, 6.64, 17.81], [-5.84, 4.59, 17.25], [3.71, 6.77, 17.5], [-4.56, 8.82, 17.27], [-0.97, 6.0, 17.11], [-9.35, 7.96, 17.76], [-4.38, 4.65, 17.94], [4.91, 6.8, 18.58], [-3.35, 9.23, 18.22], [0.24, 5.71, 18.13], [-7.83, 7.8, 18.33], [-3.46, 10.75, 18.72], [0.78, 7.03, 18.82], [-7.15, 9.12, 18.95], [-4.06, 6.06, 18.68], [-1.13, 2.19, 19.36], [-4.26, 3.45, 18.99], [4.67, 5.62, 19.64], [-3.41, 8.38, 19.65], [-0.37, 4.67, 19.18], [-7.86, 6.64, 19.46], [-4.21, 6.74, 1.76], [-2.01, 7.8, 1.08], [-9.87, 5.68, 1.41], [-7.15, 9.7, 1.94], [1.94, 7.04, 1.81], [-1.15, 3.65, 1.76], [-7.11, 3.69, 4.27], [-4.2, 6.67, 4.33], [-7.15, 9.66, 4.41], [-10.21, 6.7, 4.14], [-1.12, 3.75, 4.28], [1.84, 6.74, 4.28], [-4.28, 6.7, 6.76], [-1.14, 9.64, 6.66], [-10.19, 6.61, 6.65], [-7.19, 9.69, 6.86], [1.89, 6.73, 6.76], [-1.05, 3.76, 6.73], [-0.84, 9.25, 8.98], [-4.32, 6.78, 9.36], [-7.28, 9.75, 9.44], [-10.11, 6.33, 9.09], [-0.6, 4.97, 8.96]]}, "run_times": ["search for forms and paths on the learned potential PET-MAD (174 atoms): 11,987 s on 16 vCPUs (AMD EPYC).", "r²SCAN relaxations of forms, paths and saddles in the DFT code, 63 runs (95 to 174 atoms): 135 to 25,766 s each on 8 vCPUs (AMD EPYC, Intel Xeon).", "search for forms and paths on the learned potential PET-MAD, 16 runs (95 to 174 atoms): 2 to 2,067 s each on 8 vCPUs (AMD EPYC, Intel Xeon).", "r²SCAN single point, with a search for lower electronic states, in the DFT code, 18 runs (174 atoms): 35 to 48 s each on one H100.", "PBEsol stresses of the perfect crystal, for its lattice, in the DFT code (6 atoms): 51 s on 16 vCPUs (AMD EPYC).", "PBEsol single point, with a search for lower electronic states, in the DFT code, 3 runs (174 atoms): 25 to 26 s each on one H100.", "RPBE stresses of the perfect crystal, for its lattice, in the DFT code (6 atoms): 49 s on 16 vCPUs (AMD EPYC).", "RPBE single point, with a search for lower electronic states, in the DFT code, 3 runs (174 atoms): 21 s each on one H100.", "r²SCAN single point, with a search for lower electronic states, in the DFT code (175 atoms): 35 s on one H200.", "PBEsol single point, with a search for lower electronic states, in the DFT code (175 atoms): 23 s on one H200.", "RPBE single point, with a search for lower electronic states, in the DFT code (175 atoms): 29 s on one H200.", "r²SCAN single point, with a search for lower electronic states, in the DFT code, 8 runs (95 to 96 atoms): 292 to 671 s each on 8 vCPUs (AMD EPYC, Intel Xeon).", "PBEsol single point, with a search for lower electronic states, in the DFT code, 3 runs (95 to 96 atoms): 261 to 347 s each on 8 vCPUs (AMD EPYC, Intel Xeon).", "RPBE single point, with a search for lower electronic states, in the DFT code, 3 runs (95 to 96 atoms): 150 to 378 s each on 8 vCPUs (AMD EPYC, Intel Xeon)."]}